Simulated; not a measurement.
{"film": "amorphous In–Ga–Zn oxide (In:Ga:Zn = 3:2:1)", "defect": "one added Cl", "series": "Added Cl atoms in amorphous In–Ga–Zn oxide (In:Ga:Zn = 3:2:1), from site to site", "method": "Plane-wave PAW DFT in our DFT code, at the one k-point (¼, ¼, ¼) and at the film's own fixed lattice. r²SCAN found the structures, with the middle of a smooth cutoff at 330 eV in the searches and then at 540 eV. HSE06, DD-PBE0 and HISS are single points at those structures, at 510 eV. DD-PBE0 has 1/ε∞ = 0.267 of exact exchange, by the film's calculated ε∞, and HISS is a double range-separated hybrid. An even number of electrons was relaxed without spin, and then tested for a lower magnetic state in r²SCAN, but not in the hybrids. \"HSE06, relaxed\" is no single point, but has each structure converged again in HSE06. At each charge DFT relaxed starting structures about the site. Where a first round of those gave a form of the wanted sort, with an even number of electrons, a learned potential proposed more. The lowest form of that sort was taken, which needn't be the lowest in the cell. Where hops were searched, it then settled, step by step, into any lower minimum that it reaches with its charge kept, either over less than 0.2 eV or, if that minimum is no hop away, by a way no higher than its lowest hop. The film wasn't annealed about it. Only the ion Cl⁻ was searched, between the film's atoms or in the place of an O that it pushes out. The first starts lay within about 3.5 Å of the chosen O, and were followed wherever they relaxed to. A hop moves the defect by over 1.5 Å, or changes which anions are bonded to each other. It keeps its charge all the way, and in r²SCAN has a barrier back of at least 0.15 eV. Ways on which the charge leaves for a band weren't aimed at, and don't count. A move of under 2.5 Å counts only if the ion both loses a metal and gains one. Changing places with an O was hardly searched. A hop may only cross the void that it's in, and leaving that can take several times as much, so the lowest doesn't show how mobile it is. A hop's barrier is r²SCAN's highest saddle over the start, with no zero-point energy or correction for images. Where it has several, those within 0.1 eV of that one were tested too, and some lower ones, as where its prefactor is large. Its rate adds the waiting time over any of them that lengthens the wait by a quarter or more in some method. An untested one may still be the slowest. A rate is along that one way, and counts no time in any minimum but the start. A hop's end may fall further. A single hop may be undone, so these aren't the activation energies of diffusion. Climbing-image nudged elastic bands (NEBs) ran towards the likeliest neighbouring minima. A saddle was sought at each hump, and any that converged was relaxed down both sides, until saddles, or NEBs with no hump, joined the two ends, or a few rounds had run. The lowest hops found are given, with each sort of end in turn. Rates are from harmonic transition-state theory with quantum modes and no thermal expansion, times Skodje and Truhlar's tunnelling factor for a parabolic barrier. A prefactor is one saddle's rate divided by exp(−barrier/kT), so it includes the zero-point energy, which the barrier leaves out. Every method's rate has r²SCAN's prefactor, in which any other mode within 15 cm⁻¹ of zero counts as 15. The modes are the whole cell's, at the lower cutoff. Structures and charges are r²SCAN's. A way that was still unjoined after a few rounds of NEBs was dropped, unless those put it under every joined hop, in which case more were run. In, Ga and Zn count as bonded to O, F or N within 2.65, 2.35 and 2.5 Å, and to Cl within 0.35 more. Two anions are bonded within 2.1 Å, or 2.3 with Cl. A metal's count of O leaves out an added O₂. Its bond to O is broken or made if it passes that length by 0.15 Å on both sides.", "film's_making": "The film is modelled by 8 cubic, periodic and stoichiometric cells of 174 atoms, with no surface and no hydrogen of their own. A learned potential cooled each from a melt, at 10 K/ps from 1,900 to 700 K, at no pressure. r²SCAN relaxed the cells to zero pressure, though a cube keeps a shear stress of about 1 GPa, and aged them: it put a vacancy (neutral, and +2) or a proton at each O, or a hydride beside each metal atom, relaxed, undid that and relaxed again, and kept any form that was over 0.04 eV lower with no O–O or metal–metal bond. A wider search can still find lower ones. A sputtered or ALD film isn't made so, and its structure may differ.", "known_errors": "At 14 sites of seven such defects in two compositions, r²SCAN's search was repeated with about twice the starts and paths. Two, of F and Cl in an O's place, found lower starts and hadn't ended. Of the others' 14 lowest barriers, eight stayed within 0.05 eV, and six fell, by 3 to 23%, so a lower hop is often missed. Converged again in cells four times as large, in r²SCAN at the lower cutoff, 13 barriers moved by 0.06 eV (root mean square; 4% of their mean), and one of them by about 20%. Another, which moves 26 atoms, didn't converge there. At the same structures, 94 r²SCAN barriers, none of them O₂'s, differed in VASP by 0.05 eV (root mean square; 4% of their mean), and the oxide ion's by 9%. Against the RPA at the same structures, 131 barriers of F, Cl, N₂ and the oxide ion differed by 8% in r²SCAN, 4% in HSE06, 5% in DD-PBE0 and 14% in HISS (root mean squares, over their mean of 1.3 eV). These defects' prefactors weren't tested, and nor was the harmonic approximation.", "lab_check": "We know of no measured barrier or rate that is surely this defect's, so these values are unchecked.", "cell": {"atoms": "In36 Ga24 Zn12 O102", "side_Å": 13.07, "film's_density_g/cm³": 6.15}, "site": "cell 7, site 80, an O that was chosen at random, apart from its cell's others", "charges": [{"charge": "−1", "start": {"it_is": "a chloride ion", "its_anions": [{"atom": "Cl", "its_metals_(and_how_many_O_each_has)": "Ga at 2.44 Å (4 O), In at 2.55 Å (4 O), In at 2.69 Å (5 O)", "Bader_charge_e": -0.67}]}, "search": "21 relaxations at neighbouring places, 27 NEBs and 25 saddles, some of which may be the same", "hops": [{"hop": "Cl moves to another place", "its_move_Å": 2.78, "its_metals": {"kept": "In", "lost": "InGa", "gained": "In"}, "saddles_on_the_way": 2, "film's_change": {"furthest_move": "Cl by 2.78 Å", "move_over_0.5_Å": "1 Cl, 5 O and 1 In", "bonds_broken": "2 In–O", "bonds_made": "5 In–O and 1 Ga–O"}, "saddle": {"its_unstable_mode_moves_most": "Cl", "its_anions": [{"atom": "Cl", "its_metals_(and_how_many_O_each_has)": "In at 2.55 Å (4 O), In at 2.62 Å (4 O)", "Bader_charge_e": -0.66}], "atoms_within_3.5_Å_of_the_moving_Cl_xyz": "Cl 0.00 0.00 0.00; In -2.07 -0.37 1.45; In 0.57 2.56 -0.16; O -1.76 -2.07 0.00; O 2.37 1.43 -0.43; Ga -1.79 -1.36 -1.72; O -1.16 2.60 0.90; Ga 2.94 0.31 0.85; O 2.51 -1.58 0.86; O -0.56 -0.76 -3.02; Zn 2.59 0.50 -2.15", "imaginary_wavenumber_cm⁻¹": 58}, "end": {"it_is": "a chloride ion", "its_anions": [{"atom": "Cl", "its_metals_(and_how_many_O_each_has)": "In at 2.50 Å (5 O), In at 2.53 Å (5 O)", "Bader_charge_e": -0.66}]}, "end_over_the_start_eV": {"r²SCAN": -0.14, "HSE06": -0.23, "DD-PBE0": -0.26, "HISS": -0.37, "HSE06, relaxed": -0.2}, "barrier_eV": {"r²SCAN": 0.46, "HSE06": 0.42, "DD-PBE0": 0.42, "HISS": 0.41, "HSE06, relaxed": 0.45}, "barrier's_range_across_methods": {"eV": 0.05, "percent_of_their_mean": 11}, "zero-point_change_eV": 0.01, "other_saddles_that_slow_it": [{"over_r²SCAN's_highest_eV": {"r²SCAN": -0.12, "HSE06": -0.08, "DD-PBE0": -0.07, "HISS": -0.03}, "imaginary_wavenumber_cm⁻¹": 55, "zero-point_change_eV": 0.0, "prefactor_THz": {"100 °C": 0.49, "250 °C": 0.49, "400 °C": 0.49}}], "rates": {"100 °C": {"prefactor_THz": 0.58, "log10_of_the_rate_per_second": {"r²SCAN": 5.6, "HSE06": 6.0, "DD-PBE0": 6.1, "HISS": 6.1, "HSE06, relaxed": 5.7}, "range_in_decades": 0.5}, "250 °C": {"prefactor_THz": 0.61, "log10_of_the_rate_per_second": {"r²SCAN": 7.3, "HSE06": 7.6, "DD-PBE0": 7.7, "HISS": 7.6, "HSE06, relaxed": 7.4}, "range_in_decades": 0.3}, "400 °C": {"prefactor_THz": 0.62, "log10_of_the_rate_per_second": {"r²SCAN": 8.3, "HSE06": 8.5, "DD-PBE0": 8.5, "HISS": 8.5, "HSE06, relaxed": 8.3}, "range_in_decades": 0.2}}, "notes": ["Its rates count the other saddle given too, while the barrier and the prefactor beside them are those of r²SCAN's highest alone. A height over it is from single points at both saddles, as the search left them, with spin tested only at a narrow gap. Relaxed HSE06 takes HSE06's."]}, {"hop": "Cl moves to another place", "its_move_Å": 1.69, "its_metals": {"kept": "In", "lost": "InGa", "gained": "In2"}, "saddles_on_the_way": 1, "film's_change": {"furthest_move": "O by 2.32 Å", "move_over_0.5_Å": "3 O, 1 Cl, 2 In and 1 Zn", "bonds_broken": "5 In–O and 1 Zn–O", "bonds_made": "6 In–O, 1 Ga–O and 2 Zn–O"}, "saddle": {"its_unstable_mode_moves_most": "O", "its_anions": [{"atom": "Cl", "its_metals_(and_how_many_O_each_has)": "In at 2.51 Å (3 O), In at 2.58 Å (5 O)", "Bader_charge_e": -0.65}], "moving_O's_metals": "In at 2.02 Å (3 O), In at 2.13 Å (6 O), In at 2.14 Å (6 O)", "atoms_within_3.5_Å_of_the_moving_O_xyz": "O 0.00 0.00 0.00; In 1.15 1.16 -1.19; In -0.68 1.01 1.75; In -1.76 -1.22 -0.07; O -0.94 -1.31 1.99; O 1.36 1.40 1.96; Cl -0.75 0.47 -2.67; O -2.67 0.68 0.83; In 0.75 -2.59 1.48; O 2.54 -0.22 -1.78; O 1.80 -2.76 -0.30; Ga 3.00 -1.37 -0.43; O -1.14 -2.83 -1.44", "imaginary_wavenumber_cm⁻¹": 37}, "end": {"it_is": "a chloride ion", "its_anions": [{"atom": "Cl", "its_metals_(and_how_many_O_each_has)": "In at 2.59 Å (4 O), In at 2.64 Å (5 O), In at 2.71 Å (5 O)", "Bader_charge_e": -0.66}]}, "end_over_the_start_eV": {"r²SCAN": 0.56, "HSE06": 0.74, "DD-PBE0": 0.76, "HISS": 0.99, "HSE06, relaxed": 0.74}, "barrier_eV": {"r²SCAN": 0.74, "HSE06": 0.83, "DD-PBE0": 0.85, "HISS": 1.02, "HSE06, relaxed": 0.85}, "barrier's_range_across_methods": {"eV": 0.28, "percent_of_their_mean": 33}, "zero-point_change_eV": -0.02, "rates": {"100 °C": {"prefactor_THz": 1.2, "log10_of_the_rate_per_second": {"r²SCAN": 2.2, "HSE06": 0.8, "DD-PBE0": 0.6, "HISS": -1.6, "HSE06, relaxed": 0.6}, "range_in_decades": 3.8}, "250 °C": {"prefactor_THz": 1.0, "log10_of_the_rate_per_second": {"r²SCAN": 4.9, "HSE06": 4.0, "DD-PBE0": 3.8, "HISS": 2.2, "HSE06, relaxed": 3.8}, "range_in_decades": 2.7}, "400 °C": {"prefactor_THz": 0.97, "log10_of_the_rate_per_second": {"r²SCAN": 6.5, "HSE06": 5.7, "DD-PBE0": 5.6, "HISS": 4.4, "HSE06, relaxed": 5.6}, "range_in_decades": 2.1}}, "notes": ["In HISS there is little or no barrier back, so the end wouldn't last."]}], "barriers_of_the_other_hops_that_were_found,_in_r²SCAN_at_the_lower_cutoff_eV": [1.52, 1.55, 2.16], "notes": ["r²SCAN's search also met a minimum 0.14 eV under the start, with the defect 2.8 Å away and 7 of the atoms moved by over 0.5 Å."]}], "note_on_the_runs": "A run of rough relaxations has up to four, with the time of all and the steps of the longest.", "run_times": ["rough r²SCAN relaxations of a search, in our DFT code, 6 runs (175 atoms): 179 to 894 s each on 4 vCPUs (AMD EPYC, AMD EPYC 9755).", "rough r²SCAN bands, with their saddles and descents, in our DFT code, 27 runs (175 atoms): 306 to 5,102 s each on 4 vCPUs (AMD EPYC, AMD EPYC 9755, Intel Xeon).", "r²SCAN saddle search and single point, in our DFT code, 2 runs (175 atoms): 383 to 831 s each on 8 vCPUs (Intel Xeon).", "single points in HSE06, DD-PBE0, HISS, with the search for lower states, in our DFT code, 4 runs (175 atoms): 1,260 to 1,334 s each on 16 vCPUs (AMD EPYC 9755, Intel Xeon 6975P-C).", "HSE06 saddle search and single point, in our DFT code, 2 runs (175 atoms): 977 to 1,474 s each on 16 vCPUs (Intel Xeon, Intel Xeon 6975P-C).", "r²SCAN relaxation and single point, in our DFT code, 2 runs (175 atoms): 320 to 454 s each on 8 vCPUs (Intel Xeon).", "HSE06 relaxation and single point, in our DFT code, 2 runs (175 atoms): 569 to 690 s each on 16 vCPUs (AMD EPYC 9755, Intel Xeon).", "the whole cell's rough r²SCAN force constants, by finite differences, in our DFT code, 3 runs (175 atoms): 15,954 to 18,977 s each on 4 vCPUs (AMD EPYC, Intel Xeon).", "the whole cell's rough r²SCAN force constants, by finite differences, in our DFT code (175 atoms): 228 s on one H100.", "single points in r²SCAN, HSE06, DD-PBE0, HISS, with the search for lower states, in our DFT code, 2 runs (175 atoms): 59 to 71 s each on one H100."]}